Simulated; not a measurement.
{"material": "P-1 HfZrO₄(001) [baddeleyite (001)] on F-43m BN(100)", "family": "junctions of semiconductors and insulators", "design": {"substrate": "BN F-43m", "film": "HfZrO4", "fit": 1}, "method": "One abrupt interface between two stoichiometric slabs in vacuum, at 0 K, with the film strained to the substrate. Indices are on the axes of each space group's standard setting. Each crystal was relaxed beforehand in r²SCAN+rVV10 in VASP. The learned potential PET-MAD ranked its faces and endings, and with D3 chose the arrangement, and but for magnetic metals and some other magnets set the film's thinning and inner displacements and each slab's far face, which DFT holds as they are. r²SCAN+rVV10 in our DFT code (PAW, 480 eV, dipole correction) relaxed up to 6 Å on each side of the interface, and the same atoms of each slab alone, for up to three pairs of endings. The values are those of the pair with the highest work of separation less the cost of its two cuts, which is the potential's less what the bare slabs gain in DFT. Band edges are those of the unstrained bulk crystals in HSE06, plus any spin–orbit shift from r²SCAN in VASP, lined up by the atoms' potentials in each slab's middle, and followed to the interface along any field there.", "check_against_measurements": {"summary": "The valence offsets were compared with published measurements on 103 pairs, whatever face was measured, and the conduction offsets on 40, many of them derived from measured gaps. They were 0.91 and 0.93 eV off (root mean square). Half of the valence offsets were within 0.38 eV, but 19 missed by over 1 eV, and the worst by 3.9 eV. Sorted afterwards, those with a face that is said to be made neutral by a partly filled plane, or with a warning of a field, did no better than predicting no change, and those with a gap of over 6 eV were about 1.2 eV off. The work and the dipole are unchecked. About a fifth of the library was added after this comparison: most of its magnets, ordered alloys and semimetals, every crystal of over 24 atoms, and those with Pr, Nd or a noble gas.", "properties": {"valence offset": {"bar": "missed, with a mean error in a change of 0.92 eV, against a bar of 0.35 and 1.76 for predicting no change", "least_change_taken_as_resolved": "0.95 eV"}, "conduction offset": {"bar": "missed, with a mean error in a change of 0.70 eV, against a bar of 0.35 and 1.42 for predicting no change", "least_change_taken_as_resolved": "0.95 eV"}}}, "known_limit": "Our DFT code often warns that a k-mesh, which is shifted off Γ, lacks the crystal's symmetry. For 107 bulk crystals with that warning, the HSE06 gaps were within 0.1 eV of VASP's. Its effect on the slabs is untested.", "warnings": ["HfZrO₄ is a small ordered cell, which stands for a crystal whose mixed atoms are usually disordered. Its gap and band edges may differ from a random one's by a few tenths of an eV.", "Nothing tests how far the two crystals would react in time, or whether this interface could be grown. Other faces, endings or oxygen contents can give very different values."], "caution": "Some of these results are doubtful; see the notes after them.", "substrate": {"formula": "BN", "space_group": "F-43m", "lattice_lengths_A": [3.611, 3.611, 3.611], "face": "(100)", "cells_in_the_ending": 2, "outer_planes_before_relaxing": "N, B₂ at 0.9 Å, N₂ at 1.8 Å, B₂ at 2.7 Å", "on_the_relaxed_bare_face": "each element's outermost atom lies at a depth of 0.0 Å for N and 0.9 Å for B", "hse06_gap_eV": 5.79, "r2scan_rvv10_gap_without_spin_orbit_coupling_eV": 4.96, "spin_orbit_coupling_included": false, "bare_ionisation_energy_eV": 10.19, "bare_electron_affinity_eV": 4.4}, "film": {"formula": "HfZrO4", "space_group": "P-1", "lattice_lengths_A": [5.118, 5.194, 5.295], "face": "(001)", "cells_in_the_ending": 1, "outer_planes_before_relaxing": "O, ZrO at 0.8 Å, HfO at 1.6 Å, O₂ at 2.5 Å (the cut goes through a plane of O₂, and leaves it partly filled, with O)", "on_the_relaxed_bare_face": "each element's outermost atom lies at a depth of 0.0 Å for O, 0.9 Å for Zr and 1.2 Å for Hf", "note": "The lattice lengths are the unstrained crystal's, and the bare levels the strained film's.", "hse06_gap_eV": 5.37, "r2scan_rvv10_gap_without_spin_orbit_coupling_eV": 4.29, "spin_orbit_coupling_included": true, "bare_ionisation_energy_eV": 8.33, "bare_electron_affinity_eV": 2.96}, "fit": "1 cell of HfZrO₄(001) on 4 of BN(100), with [010] along [01-1], in 26.1 Å² and 112 atoms; the film is strained by −0.2% and −1.7% in the plane and +0.9% along its normal", "values": {"valence_offset_eV": -1.55, "conduction_offset_eV": -1.97, "work_of_separation_J_per_m2": 4.89, "shortest_distance_across_A": 1.49, "interface_dipole_eV": -3.42, "alignment": "staggered (type II), with the lower conduction edge in HfZrO₄ and the higher valence edge in BN"}, "standard_errors": {}, "definitions": {"valence_offset_eV": "The film's valence edge less the substrate's.", "conduction_offset_eV": "The film's conduction edge less the substrate's.", "work_of_separation_J_per_m2": "The energy to part the interface into two relaxed slabs, with the film still strained.", "shortest_distance_across_A": "The shortest distance between an atom of the substrate and one of the film.", "interface_dipole_eV": "How far joining raises the film's levels against the substrate's, from where a common vacuum level puts them."}, "search": ["the learned potential PET-MAD, with D3's dispersion, relaxed 64 placings of 4 pairs of endings, and has a work of separation of 4.51 J/m² for this one", "BN(100) is made neutral by a partly filled outer plane, and ends, before relaxing and in 2 cells of its face, in N, B₂ at 0.9 Å, N₂ at 1.8 Å, B₂ at 2.7 Å", "HfZrO₄ ends, before relaxing and in one cell of its face, in O, ZrO at 0.8 Å, HfO at 1.6 Å, O₂ at 2.5 Å (the cut goes through a plane of O₂, and leaves it partly filled, with O)", "HfZrO₄'s indices are on its ordered cell's axes, and its (001) is the (001) face of its parent baddeleyite"], "other_endings": ["in the same DFT with HfZrO₄ ending in O, HfO at 0.8 Å, ZrO at 1.5 Å, O₂ at 2.5 Å (the cut goes through a plane of O₂, and leaves it partly filled, with O), which ranks 0.80 J/m² behind: valence offset −1.38 eV, conduction offset −1.81 eV, dipole −3.17 eV and work of separation 4.11 J/m², with a bare ionisation energy of 8.40 eV for HfZrO₄ and O–B nearest across (its joined cell's furthest atom, of O, moved 0.72 Å; less sure, for states deep in a bare slab's gap and the start of a reaction or of mixing)", "in the same DFT with BN ending in B, N₂ at 0.9 Å, B₂ at 1.8 Å, N₂ at 2.7 Å, which ranks 2.07 J/m² behind: valence offset −2.33 eV, conduction offset −2.75 eV, dipole −0.32 eV and work of separation 2.79 J/m², with a bare ionisation energy of 6.31 eV for BN and O–B nearest across (its joined cell's furthest atom, of O, moved 1.28 Å; less sure, for a rearranged joined cell)"], "bonding": "shortest distance across 1.49 Å (O–B, the film's atom first); contacts within 1.17 times their covalent radii and 0.7 Å of both atoms' shortest: O–B 15.3 per nm² at 1.49–1.53 Å, Zr–N 7.7 per nm² at 2.12–2.28 Å, Hf–N 7.7 per nm² at 2.21–2.35 Å", "structure": {"cell_A": [[0.0, 5.106, 0.0], [-5.106, 0.0, 0.0], [0.0, 0.0, 50.4]], "symbols": "N B B N N B B N N B B N N B B N N B B N N B B N N B B N N B B N N B B N N B B N N B B N N B B N N B B N N B B N N B B N N B B N O O Zr Hf O O O O Hf Zr O O O O Zr Hf O O O O Hf Zr O O O O Zr Hf O O O O Hf Zr O O O O Zr Hf O O O O Hf Zr O O", "substrate_atoms": 64, "positions_from_the_learned_potential_A": [[-0.0, 3.83, 7.55], [-1.0, 3.83, 8.5], [-1.56, 1.28, 8.5], [-1.28, 2.55, 9.32], [-3.83, 2.55, 9.32], [-0.0, 0.02, 10.25], [-5.11, 2.53, 10.25], [-0.0, 3.83, 11.13], [-0.0, 1.28, 11.14], [-1.28, 3.83, 12.04], [-1.28, 1.28, 12.04], [-1.28, 2.55, 12.94], [-3.83, 2.55, 12.94], [-5.11, 0.0, 13.84], [-5.11, 2.55, 13.84], [-5.11, 3.83, 14.75], [-5.11, 1.28, 14.75], [-3.83, 1.28, 15.65], [-1.28, 1.28, 15.65], [-1.28, 2.55, 16.55], [-3.83, 2.55, 16.55], [-5.11, 0.0, 17.45], [-0.0, 2.55, 17.45], [-0.0, 3.83, 18.35], [-0.0, 1.28, 18.35], [-3.82, 1.27, 19.24], [-1.28, 1.28, 19.24], [-1.28, 2.55, 20.15], [-3.83, 2.55, 20.13], [-0.04, 0.02, 21.06], [-5.07, 2.52, 21.05], [-0.0, 1.28, 22.02], [-2.56, 1.28, 7.55], [-3.55, 1.28, 8.5], [-4.12, 3.83, 8.5], [-3.83, 5.11, 9.32], [-1.28, 0.0, 9.32], [-2.55, 2.57, 10.25], [-2.55, 5.09, 10.25], [-2.55, 1.28, 11.13], [-2.55, 3.83, 11.14], [-3.83, 1.28, 12.04], [-3.83, 3.83, 12.04], [-3.83, 0.0, 12.94], [-1.28, 0.0, 12.94], [-2.55, 2.55, 13.84], [-2.55, 0.0, 13.84], [-2.55, 1.28, 14.75], [-2.55, 3.83, 14.75], [-1.28, 3.83, 15.65], [-3.83, 3.83, 15.65], [-3.83, 0.0, 16.55], [-1.28, 0.0, 16.55], [-2.55, 2.55, 17.45], [-2.55, 0.0, 17.45], [-2.55, 1.28, 18.35], [-2.55, 3.83, 18.35], [-1.27, 3.82, 19.25], [-3.83, 3.83, 19.25], [-3.83, 0.0, 20.15], [-1.28, 0.0, 20.14], [-2.6, 2.58, 21.06], [-2.51, 5.08, 21.06], [-2.56, 3.84, 22.01], [-5.07, 1.28, 42.85], [-2.75, 3.81, 42.56], [-1.21, 2.57, 41.96], [-3.93, 0.07, 41.68], [-2.42, 1.27, 41.15], [-0.39, 4.06, 40.78], [-0.0, 1.53, 40.26], [-3.14, 4.36, 39.78], [-1.49, 0.41, 39.35], [-4.34, 2.96, 38.96], [-2.71, 1.8, 38.56], [-0.83, 4.04, 38.0], [-0.36, 1.41, 37.68], [-3.62, 3.63, 37.03], [-1.91, 2.53, 36.71], [-4.81, 5.09, 36.28], [-3.1, 1.07, 35.97], [-1.26, 4.0, 35.3], [-0.77, 1.48, 35.07], [-4.03, 4.41, 34.4], [-2.33, 0.39, 34.08], [-0.12, 2.95, 33.65], [-3.52, 1.85, 33.34], [-1.7, 4.06, 32.66], [-1.19, 1.41, 32.43], [-4.48, 3.62, 31.75], [-2.77, 2.52, 31.44], [-0.56, 5.08, 31.01], [-3.96, 1.06, 30.69], [-2.12, 3.98, 30.03], [-1.63, 1.47, 29.79], [-4.89, 4.4, 29.13], [-3.19, 0.38, 28.81], [-0.98, 2.94, 28.38], [-4.38, 1.84, 28.07], [-2.5, 4.06, 27.37], [-2.06, 1.45, 27.09], [-0.04, 3.83, 26.64], [-3.68, 2.51, 26.12], [-1.36, 5.07, 25.76], [-0.03, 1.49, 25.03], [-2.73, 3.81, 24.78], [-2.58, 1.24, 24.45], [-0.29, 4.16, 24.17], [-3.82, 5.08, 23.32], [-1.27, 2.55, 23.38], [-5.1, 3.81, 21.8], [-2.56, 1.28, 21.85]], "relaxed_positions_A": [[-0.0, 3.83, 7.55], [-1.0, 3.83, 8.5], [-1.56, 1.28, 8.5], [-1.28, 2.55, 9.32], [-3.83, 2.55, 9.32], [-0.0, 0.02, 10.25], [-5.11, 2.53, 10.25], [-0.0, 3.83, 11.13], [-0.0, 1.28, 11.14], [-1.28, 3.83, 12.04], [-1.28, 1.28, 12.04], [-1.28, 2.55, 12.94], [-3.83, 2.55, 12.94], [-5.11, 0.0, 13.84], [-5.11, 2.55, 13.84], [-5.11, 3.83, 14.75], [-5.11, 1.28, 14.75], [-3.83, 1.28, 15.65], [-1.28, 1.28, 15.65], [-1.28, 2.55, 16.55], [-3.83, 2.55, 16.55], [-5.11, 0.0, 17.45], [0.0, 2.55, 17.45], [-0.0, 3.83, 18.36], [-0.0, 1.28, 18.36], [-3.83, 1.27, 19.25], [-1.28, 1.28, 19.26], [-1.29, 2.55, 20.16], [-3.83, 2.55, 20.14], [-0.04, 0.01, 21.08], [-5.06, 2.53, 21.06], [-0.0, 1.29, 22.06], [-2.56, 1.28, 7.55], [-3.55, 1.28, 8.5], [-4.12, 3.83, 8.5], [-3.83, 5.11, 9.32], [-1.28, 0.0, 9.32], [-2.55, 2.57, 10.25], [-2.55, 5.09, 10.25], [-2.55, 1.28, 11.13], [-2.55, 3.83, 11.14], [-3.83, 1.28, 12.04], [-3.83, 3.83, 12.04], [-3.83, 0.0, 12.94], [-1.28, 0.0, 12.94], [-2.55, 2.55, 13.84], [-2.55, 0.0, 13.84], [-2.55, 1.28, 14.75], [-2.55, 3.83, 14.75], [-1.28, 3.83, 15.65], [-3.83, 3.83, 15.65], [-3.83, 0.0, 16.55], [-1.28, 0.0, 16.55], [-2.55, 2.55, 17.45], [-2.55, 0.0, 17.45], [-2.55, 1.27, 18.35], [-2.55, 3.83, 18.36], [-1.28, 3.83, 19.26], [-3.84, 3.84, 19.26], [-3.83, 0.0, 20.17], [-1.28, 0.01, 20.16], [-2.61, 2.57, 21.06], [-2.53, 5.09, 21.07], [-2.57, 3.85, 22.02], [-4.88, 1.24, 42.88], [-2.57, 3.77, 42.59], [-1.03, 2.53, 41.99], [-3.75, 0.03, 41.71], [-2.24, 1.23, 41.18], [-0.21, 4.02, 40.81], [0.18, 1.49, 40.29], [-2.96, 4.32, 39.81], [-1.31, 0.37, 39.38], [-4.16, 2.92, 38.99], [-2.53, 1.76, 38.59], [-0.65, 4.01, 38.03], [-0.18, 1.38, 37.71], [-3.44, 3.59, 37.06], [-1.73, 2.49, 36.75], [-4.63, 5.05, 36.31], [-2.92, 1.03, 36.0], [-1.08, 3.96, 35.33], [-0.59, 1.44, 35.1], [-3.85, 4.37, 34.43], [-2.15, 0.35, 34.11], [0.06, 2.91, 33.68], [-3.34, 1.81, 33.37], [-1.52, 4.02, 32.69], [-1.01, 1.37, 32.46], [-4.3, 3.58, 31.78], [-2.59, 2.48, 31.47], [-0.38, 5.04, 31.04], [-3.78, 1.02, 30.72], [-1.94, 3.95, 30.06], [-1.45, 1.43, 29.82], [-4.71, 4.36, 29.16], [-3.01, 0.34, 28.84], [-0.8, 2.9, 28.41], [-4.2, 1.8, 28.1], [-2.34, 4.03, 27.42], [-1.87, 1.41, 27.14], [0.08, 3.72, 26.65], [-3.48, 2.48, 26.15], [-1.2, 5.03, 25.78], [0.3, 1.28, 25.1], [-2.64, 3.86, 24.82], [-2.35, 1.29, 24.49], [-0.18, 4.1, 24.2], [-3.8, 5.27, 23.43], [-1.3, 2.71, 23.28], [-5.1, 3.81, 21.81], [-2.57, 1.28, 21.87]], "largest_force_eV_per_A": 0.067}, "notes_on_the_results": {"warnings": ["Alone, the slab of BN has states deep in its gap, as a face that isn't fully reconstructed does. Its bare levels, the dipole and the work may therefore be far from a real surface's, and so may the line-up where the crystals hardly bond.", "HfZrO₄'s bare levels, and so the dipole, are those of its partly filled plane, and may be far from a real surface's. So may the line-up, where the crystals hardly bond.", "The joined cell has rearranged, moving an atom of O in HfZrO₄ by 3.2 Å, and another search could end elsewhere."]}, "run_times": ["structure search with the learned potential PET-MAD and D3 (112 atoms): 657 s on 16 vCPUs (AMD EPYC).", "r²SCAN+rVV10 potentials and edges of a bulk crystal in our DFT code, 2 runs (2 to 12 atoms): 5 to 6 s each on 16 vCPUs (AMD EPYC).", "HSE06 band edges of a bulk crystal in our DFT code, 2 runs (2 to 12 atoms): 6 to 9 s each on 16 vCPUs (AMD EPYC).", "r²SCAN+rVV10 relaxation of a slab in our DFT code, 7 runs (48 to 112 atoms): 39 to 603 s each on 16 vCPUs (AMD EPYC).", "r²SCAN+rVV10 single point of a slab in our DFT code, 7 runs (48 to 112 atoms): 17 to 78 s each on 16 vCPUs (AMD EPYC)."]}